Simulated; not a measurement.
{"formula": "Zn4OF6", "space_group": "P6_3mc", "property": "elastic stiffness", "method": {"name": "r²SCAN, from the stresses under strains of about 1% with the atoms relaxed, at 0 K", "program": "dft", "known_error": "In our tests of r²SCAN on semiconductors and insulators without moments, the bulk modulus was typically 6% from the measured one (167 crystals), and the shear modulus 4%, mostly too high (57)."}, "notes": ["The constants are the independent ones, in Voigt's notation, with x along a and y in the plane of a and b.", "The first three moduli are a polycrystal's, as Hill's means of Reuss's and Voigt's bounds, and they give the sound speeds and the Debye temperature. The hydrostatic bulk modulus is a single crystal's, in the limit of zero pressure. The minimum conductivity is Cahill's estimate of what vibrations alone would carry in the same solid fully disordered, at high temperature, and isn't the crystal's.", "An elastically stable crystal can still have unstable vibrations.", "The remaining notes are on the crystal's structure and ground state.", "The gap of a halide in r²SCAN is typically 25 to 35% too narrow, by our tests."], "structure": {"cell": {"a": 7.05, "c": 5.285}, "sites": [["Zn", "2b", "1/3", "2/3", 0], ["Zn", "6c", 0.1838, 0.8162, 0.479], ["O", "2b", "1/3", "2/3", 0.3518], ["F", "6c", 0.1269, 0.8731, 0.0888], ["F", "6c", 0.4586, 0.5414, 0.7628]], "relaxed_in": "r²SCAN", "starting_structure": "a guess, made by putting other elements into another crystal's structure, and relaxing or resizing it with learned potentials"}, "values": {"bulk_modulus_GPa": 132, "shear_modulus_GPa": 34.4, "young_modulus_GPa": 95.0, "poisson_ratio": 0.38, "elastically_stable": true, "elastic_constants_GPa": {"C11": 182, "C12": 122, "C13": 93.7, "C33": 204, "C44": 30.9}, "density_g_per_cm3": 5.72, "hydrostatic_bulk_modulus_GPa": 132, "bulk_modulus_bounds_GPa": [132, 132], "shear_modulus_bounds_GPa": [33.4, 35.5], "universal_anisotropy_index": 0.32, "bulk_over_shear_modulus": 3.83, "young_moduli_along_x_y_z_GPa": [93.3, 93.3, 146], "linear_compressibilities_along_x_y_z_per_TPa": [2.49, 2.49, 2.61], "longitudinal_sound_speed_km_per_s": 5.58, "transverse_sound_speed_km_per_s": 2.45, "mean_sound_speed_km_per_s": 2.77, "debye_temperature_K": 379, "minimum_lattice_thermal_conductivity_W_per_m_K": 1.2}, "ground_state": {"method": "r²SCAN", "program": "dft", "energy_above_hull_meV_per_atom": 94, "magnetic_order": "none"}, "notes_on_the_results": {"notes": ["The remaining notes are on the crystal's structure and ground state.", "Another structure of this formula, one built by analogy with a form of Cd₄OF₆, in space group P4_2/nmc, lies 53 meV per atom below the crystal."]}, "run_times": {"this_property": ["r²SCAN relaxation in a fixed cell for the elastic constants, 5 runs (22 atoms, 96 k-points): from 8 s (2 steps) to 38 s (5 steps) on 16 vCPUs (Intel Xeon), summing to 2.0 min."]}}